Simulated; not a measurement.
{"subject": "Diffusion of Si along the coincidence interface of Cu(111) with β-Si3N4(0001)", "series": ["Solutes and the host's own atoms diffusing along the coincidence interface of Cu(111) with β-Si3N4(0001), in which the moving element changes", "Diffusion of Si along interfaces of Cu (fcc), in which the liner or cap changes"], "method": "Plane-wave PAW r²SCAN, at a cutoff of 510 eV, with no spin–orbit coupling, zero-point energy, tunnelling or entropy. The periodic cell has 116 sites and one defect, 7.6 Å from its images. Its size is fixed, as are the atoms at its second interface, 14.0 Å away through the Cu and 11.9 Å on the other side. The perfect crystal's cell has 108 sites, and meshes that are about as dense. A learned potential proposed the defect's forms and the hops between them, some of several atoms at once, from 4.5 Å into the Cu, where heights are negative, to 1.0 Å beyond the interface. The guest wasn't tried on the sites of the Si3N4 or inside that, where it may lie lower. An optimiser of ours then relaxed on r²SCAN's forces the forms that might be lowest, and the forms and saddles of the lowest routes, aiming at 0.03 eV/Å, on 6 k-points and with a Gaussian smearing of 0.25 eV. Those runs had no spin. It passed by those of the host's hops that the potential, corrected by the case's DFT results, put about 0.3 eV or more under their route's top. Hops in which atoms pass from site to site in a ring round the cell were left out. Each relaxed hop was traced from end to end, in steps that move no atom by more than about 1 Å, so a short one may have no points but its ends and its top. No frequencies were calculated. Each energy is a single point on 42 k-points, with a search for lower electronic states, extrapolated from a smearing of 0.15 eV. There the program solves a few k-points and interpolates to the rest, and the search's trials take a coarser mesh. The other methods are such single points on r²SCAN's deciding structures, on 42 k-points, scaled to their own volume of Cu: PBEsol (480 eV, lengths × 0.9964) and RPBE (480 eV, lengths × 1.0269). Lengths, charges and moments are r²SCAN's. A route is a chain of hops that carries Si on without end, at least partly along the named direction, and its migration barrier is its highest point over that defect's lowest form. A guest and its vacancy or extra atom travel together, within about half the cell's width, so routes on which they part are left out. Each activation energy counts from the lowest state in its own cell, so where the interface binds the mover it can have a higher one than the crystal and still carry more. An activation energy adds the cost of forming that defect from the lowest state of Si in the same cell, with the host's atoms taken from or given to the perfect crystal.", "known_errors": "In random cases without a gap, a second search, twice as hard and on another potential, changed the easiest direction's value by 0.03 eV on average (2% of the mean value), and by over 0.1 eV in 4 of 32, and the other direction's by 0.02 eV on average (1% of the mean value), and by over 0.1 eV in 3 of 32. In tests, mostly of metals' grain boundaries, a new search in a cell of about twice the area changed the easiest direction's value by 0.15 eV on average (8% of the mean value), and by over 0.1 eV in 7 of 12, and the other direction's by 0.13 eV on average (6% of the mean value), and by over 0.1 eV in 3 of 11. One ordered boundary or interface at 0 K isn't a real one, which is more disordered and has many routes.", "lab_check": "This sort missed its lab check, of activation energies along wires' interfaces. Differences between liners or caps were off by 0.39 eV, or 128% of their measured size. Real liners and caps are often amorphous, and ours are crystals.", "clean_interface": {"method": "r²SCAN", "surface_cells_of_wire_and_partner": [9, 1], "angle_between_their_shortest_lattice_vectors_deg": 0.0, "wire_strain_percent": 0, "partner_principal_strains_percent": [-0.3, -0.3], "wire_thickness_A": 14.0, "partner_thickness_A": 11.8, "wire_atoms_in_a_full_layer": 9, "wire_atoms_added_at_the_interface": -3, "wires_outer_layers": [{"atoms": 6, "spacing_from_the_partners_first_layer_A": 1.36}], "pairs_across_the_interface": {"Cu-N": {"shortest_A": 2.0, "within_2.44_A": {"pairs_per_nm2": 12.0, "mean_A": 2.01}}, "Cu-Si": {"shortest_A": 2.43, "within_2.92_A": {"pairs_per_nm2": 12.0, "mean_A": 2.51}}}, "work_of_parting_one_layer_within_the_wire_J_m2": 2.68, "found_by": "learned potentials' searches over translations and the number of the wire's atoms, with the lowest forms relaxed in r²SCAN. The orientation and termination were chosen, and the interface was kept sharp."}, "in_the_perfect_crystal": [{"defect": "Si on a site", "searched": {"PET-MAD": {"starts": 5, "forms": 1}, "r²SCAN": {"forms": 1}}, "forms": [{"form": "A", "Si": {"neighbours_A": {"Cu": [2.52, 2.52, 2.52, 2.52, 2.52, 2.52, 2.52, 2.52, 2.52, 2.52, 2.52, 2.52]}, "next_atom_beyond_those_A": 3.6, "Voronoi_volume_A3": 11.3, "from_the_nearest_Cu_site_A": 0.0, "Bader_charge_e": 0.1}, "over_the_lowest_form_eV": {"r²SCAN": 0.0}}], "lowest_form_over_the_lowest_state_of_Si_here_eV": {"r²SCAN": 0.0, "PBEsol": 0.0, "RPBE": 0.0}}, {"defect": "Si in place of Cu, with one Cu vacancy", "searched": {"PET-MAD": {"starts": 20, "forms": 6, "paths": 10}, "r²SCAN": {"forms": 3, "paths": 2}}, "forms": [{"form": "A", "Si": {"neighbours_A": {"Cu": [2.48, 2.48, 2.48, 2.48, 2.51, 2.52, 2.52, 2.52, 2.52, 2.52, 2.53]}, "next_atom_beyond_those_A": 3.58, "Voronoi_volume_A3": 11.9, "from_the_nearest_Cu_site_A": 0.01, "Bader_charge_e": 0.1}, "emptiest_Cu_site_before_it_was_emptied": {"neighbours_A": {"Cu": [2.53, 2.53, 2.53, 2.53, 2.53, 2.53, 2.53, 2.53, 2.53, 2.53, 2.53, 2.53]}, "next_atom_beyond_those_A": 3.58, "Voronoi_volume_A3": 11.4}, "nearest_atom_to_that_site_now_A": 2.47, "Si_to_that_A": 2.52, "over_the_lowest_form_eV": {"r²SCAN": 0.0}}, {"form": "B", "Si": {"neighbours_A": {"Cu": [2.5, 2.5, 2.5, 2.5, 2.51, 2.51, 2.52, 2.52, 2.53, 2.53, 2.53, 2.53]}, "next_atom_beyond_those_A": 3.6, "Voronoi_volume_A3": 11.3, "from_the_nearest_Cu_site_A": 0.03, "Bader_charge_e": 0.09}, "emptiest_Cu_site_before_it_was_emptied": {"neighbours_A": {"Cu": [2.53, 2.53, 2.53, 2.53, 2.53, 2.53, 2.53, 2.53, 2.53, 2.53, 2.53, 2.53]}, "next_atom_beyond_those_A": 3.58, "Voronoi_volume_A3": 11.4}, "nearest_atom_to_that_site_now_A": 2.49, "Si_to_that_A": 3.54, "over_the_lowest_form_eV": {"r²SCAN": 0.04}}], "lowest_form_over_the_lowest_state_of_Si_here_eV": {"r²SCAN": 1.04, "PBEsol": 1.14, "RPBE": 0.91}, "main_hops": [{"hop": 1, "between_forms": ["A", "A"], "atoms_that_move_A": [["Cu", 2.42]], "Cu_at_the_top": {"neighbours_A": {"Si": [2.29], "Cu": [2.33, 2.35, 2.36, 2.67, 2.67, 2.76, 2.76]}, "next_atom_beyond_those_A": 3.26, "Voronoi_volume_A3": 14.3, "Bader_charge_e": 0.02}, "top_over_its_two_ends_eV": {"r²SCAN": [0.68, 0.68]}, "top_over_the_lowest_form_eV": {"r²SCAN": 0.68}}, {"hop": 2, "between_forms": ["A", "A"], "atoms_that_move_A": [["Si", 2.52]], "Si_at_the_top": {"neighbours_A": {"Cu": [2.28, 2.29, 2.29, 2.29, 2.72, 2.72, 2.72, 2.72]}, "next_atom_beyond_those_A": 3.33, "Voronoi_volume_A3": 14.1, "Bader_charge_e": 0.31}, "top_over_its_two_ends_eV": {"r²SCAN": [0.77, 0.77]}, "top_over_the_lowest_form_eV": {"r²SCAN": 0.77}}], "lowest_route_in_any_direction": {"hops_in_a_repeat": 4, "repeat_A": 2.53, "highest_hop": 2, "migration_barrier_eV": {"r²SCAN": 0.77, "PBEsol": 0.73, "RPBE": 0.65}}}, {"defect": "Si as an interstitial, or on a site beside an interstitial Cu atom", "not_calculated": "The learned potential put this defect's forms, and any routes that it found, over 1 eV above another's."}], "at_the_interface": [{"defect": "Si on a site", "searched": {"PET-MAD": {"starts": 21, "forms": 5}, "r²SCAN": {"forms": 3}}, "forms": [{"form": "A", "Si": {"height_A": -0.69, "neighbours_A": {"N": [1.84]}, "next_atom_beyond_those_A": 2.39, "Voronoi_volume_A3": 11.6, "from_the_nearest_Cu_site_A": 0.16, "Bader_charge_e": 0.74}, "over_the_lowest_form_eV": {"r²SCAN": 0.0}}], "lowest_form_over_the_lowest_state_of_Si_here_eV": {"r²SCAN": 0.0, "PBEsol": 0.0, "RPBE": 0.0}}, {"defect": "Si in place of Cu, with one Cu vacancy", "searched": {"PET-MAD": {"starts": 102, "forms": 70, "paths": 263}, "r²SCAN": {"forms": 13, "paths": 10, "further_tops_looked_at": 11}}, "forms": [{"form": "A", "Si": {"height_A": -0.69, "neighbours_A": {"N": [1.77]}, "next_atom_beyond_those_A": 2.36, "Voronoi_volume_A3": 12.2, "from_the_nearest_Cu_site_A": 0.27, "Bader_charge_e": 0.87}, "emptiest_Cu_site_before_it_was_emptied": {"height_A": -0.68, "neighbours_A": {"N": [2.01]}, "next_atom_beyond_those_A": 2.46, "Voronoi_volume_A3": 12.8}, "nearest_atom_to_that_site_now_A": 2.13, "Si_to_that_A": 2.35, "over_the_lowest_form_eV": {"r²SCAN": 0.0}}, {"form": "B", "Si": {"height_A": -2.88, "neighbours_A": {"Cu": [2.4, 2.41, 2.41, 2.43, 2.46, 2.47, 2.49, 2.51, 2.52]}, "next_atom_beyond_those_A": 3.46, "Voronoi_volume_A3": 13.3, "from_the_nearest_Cu_site_A": 0.18, "Bader_charge_e": 0.11}, "emptiest_Cu_site_before_it_was_emptied": {"height_A": -2.75, "neighbours_A": {"Cu": [2.49, 2.49, 2.51, 2.51, 2.51, 2.51, 2.51, 2.51, 2.52, 2.56]}, "next_atom_beyond_those_A": 3.47, "Voronoi_volume_A3": 13.0}, "nearest_atom_to_that_site_now_A": 2.44, "Si_to_that_A": 2.63, "over_the_lowest_form_eV": {"r²SCAN": 0.53}}, {"form": "C", "Si": {"height_A": -2.86, "neighbours_A": {"Cu": [2.41, 2.42, 2.42, 2.44, 2.44, 2.47, 2.48, 2.51, 2.56]}, "next_atom_beyond_those_A": 3.49, "Voronoi_volume_A3": 13.3, "from_the_nearest_Cu_site_A": 0.12, "Bader_charge_e": 0.13}, "emptiest_Cu_site_before_it_was_emptied": {"height_A": -2.75, "neighbours_A": {"Cu": [2.49, 2.49, 2.51, 2.51, 2.51, 2.51, 2.51, 2.51, 2.52, 2.56]}, "next_atom_beyond_those_A": 3.47, "Voronoi_volume_A3": 13.0}, "nearest_atom_to_that_site_now_A": 2.38, "Si_to_that_A": 2.55, "over_the_lowest_form_eV": {"r²SCAN": 0.54}}], "lowest_form_over_the_lowest_state_of_Si_here_eV": {"r²SCAN": 0.42, "PBEsol": 0.52, "RPBE": 0.34}, "main_hops": [{"hop": 1, "between_forms": ["one that isn't listed", "one that isn't listed"], "atoms_that_move_A": [["Si", 2.51]], "Si_at_the_top": {"height_A": -2.67, "neighbours_A": {"Cu": [2.27, 2.28, 2.33, 2.36, 2.55, 2.56, 2.69, 2.82]}, "next_atom_beyond_those_A": 3.13, "Voronoi_volume_A3": 13.9, "Bader_charge_e": 0.23}, "top_over_the_lowest_form_eV": {"r²SCAN": 1.35}}, {"hop": 2, "between_forms": ["one that isn't listed", "one that isn't listed"], "atoms_that_move_A": [["Cu", 2.7]], "Cu_at_the_top": {"height_A": -0.53, "neighbours_A": {"N": [2.33, 2.63, 2.65], "Cu": [2.4, 2.42, 2.42, 2.71, 2.85], "Si": [2.92]}, "next_atom_beyond_those_A": 3.11, "Voronoi_volume_A3": 14.7, "Bader_charge_e": 0.38}, "top_over_the_lowest_form_eV": {"r²SCAN": 1.38}}, {"hop": 3, "between_forms": ["one that isn't listed", "one that isn't listed"], "atoms_that_move_A": [["Cu", 2.5]], "Cu_at_the_top": {"height_A": -2.53, "neighbours_A": {"Cu": [2.34, 2.41, 2.46]}, "next_atom_beyond_those_A": 2.78, "Voronoi_volume_A3": 16.7, "Bader_charge_e": 0.13}, "top_over_the_lowest_form_eV": {"r²SCAN": 1.39}}, {"hop": 4, "between_forms": ["C", "B"], "atoms_that_move_A": [["Si", 2.67]], "Si_at_the_top": {"height_A": -2.87, "neighbours_A": {"Cu": [2.23, 2.27, 2.3, 2.53, 2.54]}, "next_atom_beyond_those_A": 3.21, "Voronoi_volume_A3": 16.4, "Bader_charge_e": 0.27}, "top_over_its_two_ends_eV": {"r²SCAN": [0.88, 0.89]}, "top_over_the_lowest_form_eV": {"r²SCAN": 1.42}}], "lowest_route_along_[-101]": {"hops_in_a_repeat": 18, "repeat_A": {"[-101]": 7.59, "[1-21]": 0.0}, "highest_hop": 4, "migration_barrier_eV": {"r²SCAN": 1.42, "PBEsol": 1.32, "RPBE": 1.37}}, "lowest_route_along_[1-21]": {"hops_in_a_repeat": 18, "repeat_A": {"[-101]": 3.79, "[1-21]": 6.57}, "highest_hop": 4, "migration_barrier_eV": {"r²SCAN": 1.42, "PBEsol": 1.32, "RPBE": 1.37}}}, {"defect": "Si as an interstitial, or on a site beside an interstitial Cu atom", "searched": {"PET-MAD": {"starts": 182, "forms": 33, "paths": 418}, "r²SCAN": {"forms": 8, "paths": 10, "further_tops_looked_at": 3}}, "forms": [{"form": "A", "Si": {"height_A": -0.68, "neighbours_A": {"N": [1.84]}, "next_atom_beyond_those_A": 2.4, "Voronoi_volume_A3": 11.8, "from_the_nearest_Cu_site_A": 0.17, "Bader_charge_e": 0.74}, "Cu_atom_farthest_off_a_site": {"height_A": -1.19, "neighbours_A": {"N": [1.94], "Cu": [2.3, 2.31, 2.35], "Si": [2.57, 2.63]}, "next_atom_beyond_those_A": 2.66, "Voronoi_volume_A3": 12.6, "from_the_nearest_Cu_site_A": 2.07}, "Si_to_that_A": 3.85, "host_atoms_well_off_their_sites": 1, "over_the_lowest_form_eV": {"r²SCAN": 0.0}}, {"form": "B", "Si": {"height_A": -3.05, "neighbours_A": {"Cu": [2.2, 2.32, 2.34, 2.4, 2.45, 2.47, 2.48, 2.55, 2.58, 2.63, 2.8]}, "next_atom_beyond_those_A": 3.32, "Voronoi_volume_A3": 10.9, "from_the_nearest_Cu_site_A": 0.37, "Bader_charge_e": 0.27}, "Cu_atom_farthest_off_a_site": {"height_A": -1.24, "neighbours_A": {"N": [1.99], "Si": [2.2, 2.34], "Cu": [2.32, 2.51, 2.55]}, "next_atom_beyond_those_A": 2.65, "Voronoi_volume_A3": 12.3, "from_the_nearest_Cu_site_A": 1.84}, "Si_to_that_A": 2.2, "host_atoms_well_off_their_sites": 1, "over_the_lowest_form_eV": {"r²SCAN": 0.06}}, {"form": "C", "Si": {"height_A": -2.99, "neighbours_A": {"Cu": [2.25, 2.35, 2.37, 2.39, 2.46, 2.49, 2.52, 2.53, 2.53, 2.55, 2.8]}, "next_atom_beyond_those_A": 3.4, "Voronoi_volume_A3": 11.0, "from_the_nearest_Cu_site_A": 0.25, "Bader_charge_e": 0.2}, "Cu_atom_farthest_off_a_site": {"height_A": -1.24, "neighbours_A": {"N": [2.0], "Si": [2.25, 2.32], "Cu": [2.26, 2.55, 2.57, 2.61, 2.62]}, "next_atom_beyond_those_A": 2.94, "Voronoi_volume_A3": 12.2, "from_the_nearest_Cu_site_A": 1.9}, "Si_to_that_A": 2.25, "host_atoms_well_off_their_sites": 1, "over_the_lowest_form_eV": {"r²SCAN": 0.08}}, {"form": "D", "Si": {"height_A": -0.8, "neighbours_A": {"N": [1.86]}, "next_atom_beyond_those_A": 2.42, "Voronoi_volume_A3": 12.0, "from_the_nearest_Cu_site_A": 0.37, "Bader_charge_e": 0.79}, "Cu_atom_farthest_off_a_site": {"height_A": -1.19, "neighbours_A": {"N": [2.05], "Cu": [2.24, 2.32, 2.51, 2.62], "Si": [2.24, 2.46]}, "next_atom_beyond_those_A": 2.73, "Voronoi_volume_A3": 11.9, "from_the_nearest_Cu_site_A": 1.84}, "Si_to_that_A": 2.46, "host_atoms_well_off_their_sites": 1, "over_the_lowest_form_eV": {"r²SCAN": 0.51}}, {"form": "E", "Si": {"height_A": -1.39, "neighbours_A": {"Cu": [2.18, 2.2, 2.29, 2.3, 2.36], "Si": [2.28]}, "next_atom_beyond_those_A": 2.78, "Voronoi_volume_A3": 11.6, "from_the_nearest_Cu_site_A": 1.83}, "over_the_lowest_form_eV": {"r²SCAN": 0.8}}], "lowest_form_over_the_lowest_state_of_Si_here_eV": {"r²SCAN": 0.55, "PBEsol": 0.47, "RPBE": 0.32}, "main_hops": [{"hop": 1, "between_forms": ["A", "A"], "atoms_that_move_A": [["Cu", 4.11], ["Cu", 3.66]], "Cu_at_the_top": {"height_A": -1.02, "neighbours_A": {"N": [1.98], "Cu": [2.26, 2.29, 2.3, 2.34, 2.47, 2.59], "Si": [2.3]}, "next_atom_beyond_those_A": 3.27, "Voronoi_volume_A3": 11.4, "Bader_charge_e": 0.12}, "top_over_its_two_ends_eV": {"r²SCAN": [1.68, 1.68]}, "top_over_the_lowest_form_eV": {"r²SCAN": 1.68}}, {"hop": 2, "between_forms": ["E", "D"], "atoms_that_move_A": [["Cu", 2.47], ["Si", 2.41]], "Si_at_the_top": {"height_A": -1.35, "neighbours_A": {"Cu": [2.19, 2.23, 2.23, 2.26], "Si": [2.29]}, "next_atom_beyond_those_A": 2.54, "Voronoi_volume_A3": 12.1}, "top_over_its_two_ends_eV": {"r²SCAN": [0.89, 1.17]}, "top_over_the_lowest_form_eV": {"r²SCAN": 1.68}}], "lowest_route_along_[-101]": {"hops_in_a_repeat": 8, "repeat_A": {"[-101]": 3.79, "[1-21]": 6.57}, "highest_hop": 2, "migration_barrier_eV": {"r²SCAN": 1.68, "PBEsol": 2.03, "RPBE": 1.33}}, "lowest_route_along_[1-21]": {"hops_in_a_repeat": 8, "repeat_A": {"[-101]": 3.79, "[1-21]": 6.57}, "highest_hop": 2, "migration_barrier_eV": {"r²SCAN": 1.68, "PBEsol": 2.03, "RPBE": 1.33}}}], "result": {"in the perfect crystal": {"carried_in_r²SCAN_by": "Si in place of Cu, with one Cu vacancy", "activation_energy_eV": {"r²SCAN": 1.81, "PBEsol": 1.87, "RPBE": 1.56}}, "along [-101]": {"carried_in_r²SCAN_by": "Si in place of Cu, with one Cu vacancy", "activation_energy_eV": {"r²SCAN": 1.83, "PBEsol": 1.83, "RPBE": 1.65}}, "along [1-21]": {"carried_in_r²SCAN_by": "Si in place of Cu, with one Cu vacancy", "activation_energy_eV": {"r²SCAN": 1.83, "PBEsol": 1.83, "RPBE": 1.65}}, "segregation_energy_eV_negative_if_bound": {"r²SCAN": -0.28, "PBEsol": -0.26, "RPBE": -0.33}, "easiest_top_over_the_lowest_state_in_the_perfect_crystal_eV": {"r²SCAN": 1.55, "PBEsol": 1.58, "RPBE": 1.32}, "easiest_direction_less_the_perfect_crystal_eV": {"r²SCAN": 0.02, "PBEsol": -0.03, "RPBE": 0.09}, "agreement": "In RPBE the activation energy is higher along the interface. In r²SCAN and PBEsol the difference is within 0.05 eV of zero. They span 0.12 eV, or 133% of the largest.", "with_the_segregation_energy_counted": {"about": "That difference plus the segregation energy is the change in the activation energy of the flux of Si, while it's dilute and in equilibrium with the perfect crystal. A strongly bound one soon fills its sites, and then gains less.", "easiest_direction_less_the_perfect_crystal_eV": {"r²SCAN": -0.26, "PBEsol": -0.29, "RPBE": -0.24}, "agreement": "The methods agree on the sign. In r²SCAN, PBEsol and RPBE that flux has a lower activation energy along the interface. They span 0.05 eV, or 17% of the largest."}, "log10_rates": {"about": "The common logarithm of (kT/h) exp(−E/kT), per second, with that activation energy as E. The prefactor is assumed, and entropies and correlation are left out, so it may be off by a few powers of ten.", "at_100_C": {"easiest direction": {"r²SCAN": -11.8, "PBEsol": -11.8, "RPBE": -9.4, "spread": 2.4}, "perfect crystal": {"r²SCAN": -11.6, "PBEsol": -12.4, "RPBE": -8.2, "spread": 4.2}}, "at_400_C": {"easiest direction": {"r²SCAN": -0.6, "PBEsol": -0.6, "RPBE": 0.8, "spread": 1.4}, "perfect crystal": {"r²SCAN": -0.4, "PBEsol": -0.9, "RPBE": 1.5, "spread": 2.4}}}}, "structures": {"of": "Si in place of Cu, with one Cu vacancy, at the interface, relaxed in r²SCAN", "cell_A": [[7.5849, 0.0, 0.0], [-3.7924, 6.5687, 0.0], [0.0, 0.0, 25.8632]], "interface_at_z_A": 12.93, "symbols": "Si Si Si N N N N Si Si Si N N N N Cu Cu Cu Cu Cu Cu Cu Cu Cu Si Si Si N N N N Si Si Si N N N N Si Si Si N N N N Si Si Si N N N N Si Si Si N N N N Si Si Si N N N N Cu Cu Cu Cu Cu Cu Cu Cu Cu Cu Cu Cu Cu Cu Cu Cu Cu Cu Cu Cu Cu Cu Cu Cu Cu Cu Cu Cu Cu Cu Cu Cu Cu Cu Cu Cu Cu Cu Cu Cu Cu Cu Cu Cu Cu Cu Cu Cu Cu Si", "lowest_form_A": [[0.22, 2.67, 22.4], [1.38, 5.42, 22.4], [-1.58, 5.06, 22.4], [0.01, 4.39, 22.44], [6.22, 1.98, 22.35], [2.78, 4.4, 22.35], [2.4, 0.21, 22.35], [3.6, 3.95, 23.8], [2.38, 1.15, 23.8], [5.42, 1.49, 23.8], [3.8, 2.2, 23.8], [-2.41, 4.61, 23.84], [1.02, 2.18, 23.84], [1.41, 6.37, 23.84], [2.53, 3.04, 25.83], [1.3, 5.21, 25.47], [3.7, 0.68, 25.83], [5.16, 2.87, 25.83], [3.75, 5.14, 25.85], [6.37, 0.77, 25.85], [0.07, 2.86, 25.47], [-1.35, 5.09, 25.47], [1.28, 0.68, 25.85], [0.31, 2.69, 13.6], [1.38, 5.48, 13.63], [-1.65, 5.07, 13.57], [-0.02, 4.41, 13.45], [6.34, 1.87, 13.63], [2.73, 4.37, 13.63], [2.42, 0.2, 13.65], [3.6, 3.9, 15.05], [2.43, 1.17, 15.08], [5.42, 1.5, 15.07], [3.83, 2.19, 14.98], [-2.4, 4.59, 15.09], [1.06, 2.23, 15.12], [1.4, 6.36, 15.12], [0.22, 2.68, 16.56], [1.41, 5.4, 16.56], [-1.57, 5.07, 16.54], [0.01, 4.39, 16.52], [6.23, 1.96, 16.54], [2.81, 4.39, 16.53], [2.4, 0.23, 16.54], [3.61, 3.91, 17.99], [2.42, 1.17, 18.0], [5.4, 1.51, 17.99], [3.81, 2.19, 17.98], [-2.4, 4.62, 18.0], [1.02, 2.19, 18.01], [1.43, 6.36, 18.01], [0.21, 2.67, 19.47], [1.4, 5.42, 19.47], [-1.57, 5.07, 19.46], [0.01, 4.39, 19.47], [6.22, 1.96, 19.45], [2.8, 4.4, 19.45], [2.4, 0.22, 19.45], [3.61, 3.91, 20.91], [2.41, 1.17, 20.91], [5.39, 1.51, 20.91], [3.8, 2.2, 20.93], [-2.4, 4.62, 20.92], [1.01, 2.18, 20.92], [1.42, 6.36, 20.92], [3.78, 2.2, 1.99], [2.48, 4.42, 1.97], [1.25, 6.57, 1.96], [-1.23, 2.22, 1.98], [-2.52, 4.38, 1.96], [-0.01, 0.01, 2.01], [1.25, 2.21, 1.95], [-0.01, 4.39, 1.67], [-1.28, 6.53, 1.97], [5.04, 1.47, 4.03], [3.76, 3.67, 4.03], [2.49, 5.85, 4.05], [-0.03, 1.48, 4.04], [-1.28, 3.68, 4.0], [-2.55, 5.84, 4.04], [2.5, 1.47, 4.02], [1.22, 3.67, 3.99], [-0.02, 5.83, 3.99], [-0.05, 2.94, 6.1], [-1.31, 5.12, 6.09], [1.21, 0.75, 6.09], [2.47, 2.94, 6.08], [1.21, 5.12, 6.09], [3.75, 0.74, 6.08], [5.02, 2.94, 6.08], [3.75, 5.13, 6.1], [6.28, 0.75, 6.11], [1.18, 2.2, 8.16], [-0.08, 4.4, 8.16], [2.46, 0.04, 8.14], [3.73, 2.2, 8.13], [2.46, 4.41, 8.14], [5.01, 0.02, 8.16], [6.25, 2.21, 8.21], [-2.6, 4.4, 8.16], [-0.06, 0.03, 8.18], [2.45, 1.51, 10.21], [1.15, 3.68, 10.17], [-0.07, 5.86, 10.16], [4.94, 1.51, 10.28], [3.7, 3.66, 10.18], [2.48, 5.83, 10.26], [-0.12, 1.5, 10.33], [-1.37, 3.7, 10.26], [-2.55, 5.85, 10.23], [2.34, 3.01, 12.2], [4.0, 5.03, 12.22], [1.13, 0.85, 12.26], [3.71, 0.7, 12.25], [6.07, 0.81, 12.24]], "top_of_the_easiest_route_A": [[0.22, 2.67, 22.4], [1.38, 5.42, 22.4], [-1.58, 5.06, 22.4], [0.01, 4.39, 22.44], [6.22, 1.98, 22.35], [2.78, 4.4, 22.35], [2.4, 0.21, 22.35], [3.6, 3.95, 23.8], [2.38, 1.15, 23.8], [5.42, 1.49, 23.8], [3.8, 2.2, 23.8], [-2.41, 4.61, 23.84], [1.02, 2.18, 23.84], [1.41, 6.37, 23.84], [2.53, 3.04, 25.83], [1.3, 5.21, 25.47], [3.7, 0.68, 25.83], [5.16, 2.87, 25.83], [3.75, 5.14, 25.85], [6.37, 0.77, 25.85], [0.07, 2.86, 25.47], [-1.35, 5.09, 25.47], [1.28, 0.68, 25.85], [0.3, 2.68, 13.61], [1.39, 5.52, 13.61], [-1.6, 5.02, 13.61], [0.04, 4.41, 13.48], [6.26, 2.08, 13.67], [2.73, 4.42, 13.62], [2.46, 0.16, 13.64], [3.59, 3.93, 15.06], [2.44, 1.16, 15.06], [5.41, 1.55, 15.08], [3.81, 2.21, 14.98], [-2.4, 4.61, 15.11], [1.05, 2.19, 15.11], [1.42, 6.4, 15.12], [0.22, 2.68, 16.55], [1.4, 5.43, 16.55], [-1.57, 5.08, 16.55], [0.02, 4.4, 16.51], [6.22, 1.98, 16.56], [2.8, 4.41, 16.54], [2.41, 0.23, 16.54], [3.61, 3.92, 17.99], [2.42, 1.17, 18.0], [5.39, 1.52, 18.0], [3.81, 2.2, 17.98], [-2.4, 4.63, 18.01], [1.02, 2.19, 18.01], [1.42, 6.36, 18.01], [0.21, 2.68, 19.47], [1.4, 5.42, 19.47], [-1.57, 5.08, 19.47], [0.01, 4.39, 19.47], [6.22, 1.97, 19.46], [2.8, 4.41, 19.45], [2.4, 0.23, 19.45], [3.61, 3.92, 20.91], [2.41, 1.17, 20.91], [5.38, 1.51, 20.91], [3.8, 2.2, 20.93], [-2.4, 4.62, 20.92], [1.01, 2.19, 20.92], [1.41, 6.36, 20.92], [3.79, 2.19, 1.99], [2.49, 4.41, 1.97], [1.25, 6.56, 1.96], [-1.22, 2.21, 1.97], [-2.52, 4.38, 1.95], [-0.0, 0.0, 2.01], [1.26, 2.21, 1.95], [-0.0, 4.38, 1.67], [-1.27, 6.53, 1.97], [5.06, 1.46, 4.03], [3.78, 3.66, 4.03], [2.51, 5.85, 4.04], [-0.01, 1.46, 4.03], [-1.26, 3.67, 3.98], [-2.55, 5.84, 4.03], [2.51, 1.46, 4.03], [1.24, 3.66, 3.99], [-0.01, 5.82, 3.99], [-0.02, 2.9, 6.05], [-1.31, 5.12, 6.05], [1.24, 0.74, 6.1], [2.5, 2.94, 6.09], [1.24, 5.11, 6.09], [3.78, 0.73, 6.09], [5.05, 2.93, 6.08], [3.76, 5.12, 6.11], [6.3, 0.72, 6.12], [1.25, 2.21, 8.16], [-0.11, 4.34, 8.02], [2.52, 0.02, 8.18], [3.78, 2.2, 8.14], [2.47, 4.39, 8.25], [5.02, -0.03, 8.22], [6.28, 2.15, 8.16], [-2.59, 4.4, 8.14], [0.02, 0.03, 8.18], [2.55, 1.55, 10.2], [5.04, 1.47, 10.23], [3.84, 3.67, 10.23], [2.69, 5.94, 10.3], [0.05, 1.59, 10.26], [-1.24, 3.71, 10.17], [-2.41, 5.89, 10.25], [2.44, 3.02, 12.2], [6.29, 0.67, 12.28], [5.14, 2.98, 12.25], [4.0, 5.14, 12.26], [1.23, 0.9, 12.24], [3.81, 0.66, 12.21], [0.75, 4.87, 10.06]]}, "run_times": ["search for forms and paths on the learned potential PET-MAD, 21 runs (107 to 117 atoms): 1 to 3,763 s each on 8 vCPUs (AMD EPYC, AMD EPYC 9755, Intel Xeon).", "search for forms and paths on the learned potential PET-MAD, 3 runs (115 to 117 atoms): 38 to 2,537 s each on 16 vCPUs (AMD EPYC, AMD EPYC 9755, Intel Xeon).", "force constants on the learned potential PET-MAD, from which DFT's optimiser starts, 42 runs (115 to 117 atoms): 31 to 73 s each on 8 vCPUs (AMD EPYC, AMD EPYC 9755, Intel Xeon).", "r²SCAN relaxations of forms, paths and saddles in the DFT code, 21 runs (107 to 117 atoms): 138 to 2,313 s each on 8 vCPUs (AMD EPYC, AMD EPYC 9755, Intel Xeon, Intel Xeon 6975P-C).", "r²SCAN single point, with a search for lower electronic states, in the DFT code (116 atoms): 801 s on 16 vCPUs (AMD EPYC 9755).", "PBEsol stresses of the perfect crystal, for its lattice, in the DFT code (1 atoms): 4 s on 16 vCPUs (AMD EPYC).", "PBEsol single point, with a search for lower electronic states, in the DFT code (116 atoms): 745 s on 16 vCPUs (Intel Xeon Platinum 8259CL).", "RPBE stresses of the perfect crystal, for its lattice, in the DFT code (1 atoms): 5 s on 16 vCPUs (AMD EPYC).", "RPBE single point, with a search for lower electronic states, in the DFT code (116 atoms): 420 s on 16 vCPUs (Intel Xeon 6975P-C).", "r²SCAN relaxations of forms, paths and saddles in the DFT code, 34 runs (115 to 117 atoms): 10 to 33 s each on one H100.", "r²SCAN single point, with a search for lower electronic states, in the DFT code, 20 runs (107 to 117 atoms): 29 to 57 s each on one H100.", "PBEsol single point, with a search for lower electronic states, in the DFT code, 12 runs (107 to 117 atoms): 19 to 29 s each on one H100.", "RPBE single point, with a search for lower electronic states, in the DFT code, 12 runs (107 to 117 atoms): 19 to 27 s each on one H100.", "r²SCAN single point, with a search for lower electronic states, in the DFT code (116 atoms): 39 s on one H200.", "PBEsol single point, with a search for lower electronic states, in the DFT code (116 atoms): 24 s on one H200.", "RPBE single point, with a search for lower electronic states, in the DFT code (116 atoms): 19 s on one H200."]}